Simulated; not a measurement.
{"property": "nucleation of a metal on a surface: a small cluster", "metal": "W", "atoms": 3, "substrate": "Si(100)-(2×1), with one OH and one H on each dimer, and every OH on the same side of the row", "series": ["W clusters on Si(100)-(2×1), with one OH and one H on each dimer, and every OH on the same side of the row, by the number of atoms", "Clusters of 3 atoms on Si(100)-(2×1), with one OH and one H on each dimer, and every OH on the same side of the row, by the metal", "Clusters of 3 W atoms, by the substrate"], "slab": "The slab was cut from the bulk crystal, with 7 atomic layers and an H-capped back. The lowest 2 layers and their H are held. Its cell has 84 atoms.", "method": "Plane-wave PAW DFT, with a dipole correction, a 2×2 k-mesh shifted off Γ and 0.03 eV of Gaussian smearing, from which the energies are extrapolated to none. r²SCAN+rVV10 (cutoff 570 eV) chose the structures. PBEsol (510 eV) and rev-vdW-DF2 (510 eV) relaxed those again wherever they give a value, with no wider search. All are on r²SCAN+rVV10's lattice. In the DFT code each final energy had a search for lower electronic states with collinear spins, which doesn't try every magnetic order. There is no spin–orbit, zero-point or thermal term, and no vibrations were calculated. The free atom is in each method's lowest state, which needn't be the real atom's.", "search": "The learned potentials PET-MAD-S v1.6.0 and PET-OMat-S v1.0.0 (with D3) and a third one relaxed 594 random, grown and altered starts, some of them as deep as the lone adatom, and any that split or came within 4.3 Å of its periodic image was dropped. r²SCAN+rVV10 at 450 eV on a 1×1 k-mesh shifted off Γ began to relax 23 of their low structures, and went on with 1, of which 1 had the full settings. A potential also chose some of the relaxations' steps, but every structure here ends on DFT's own forces (at most 0.06 eV/Å, or 0.08 in the other relaxed methods). The lone adatom was relaxed from a structure that another search had found.", "definitions": "On the learned potentials most of this metal's clusters break bonds of this surface, so flat and heaped ones aren't compared. The energies are of the lowest structure that was met by relaxing clusters onto the surface, and include any reaction, so the binding against free atoms is only a lower bound. A positive binding is a gain.", "known_errors": "This method missed our own marks against measurements. In r²SCAN+rVV10, dimers' binding on metals had a median error of 47% (0.09 eV; always guessing the measured median gives 34%), too strong in 6 of 14, with the right sign in 10 of 11 changes over 0.1 eV. Lone atoms' binding, nearly all on metals, had a median error of 26% (0.53 eV; always guessing the measured median gives 15%), too strong in 21 of 26, with the right sign in 48 of 62 changes over 0.1 eV. Whether the flat cluster of six is the lower gave the observed wetting in 50 of 59 pairs, and wrongly said 'wets' in 9 and 'does not wet' in 0, while guessing that metals alone are wetted gets 50. No nitride, silica or passivated face was among these. A search of twice the effort from another seed, on 5 random pairs of this sort, ended over 0.1 eV lower for 3 of 10 structures and as much higher for 1 (by at most 0.6 eV, or 4% of that one's binding against free atoms).", "doubts": ["Some of these results are doubtful; see the notes after them."], "energies_eV": {"binding per atom, against lone adatoms": {"r²SCAN+rVV10": 0.45, "PBEsol": 0.19, "rev-vdW-DF2": 0.56}, "energy per atom over the bulk metal": {"r²SCAN+rVV10": 2.8, "PBEsol": 2.67, "rev-vdW-DF2": 2.69}, "binding per atom, against free atoms": {"r²SCAN+rVV10": 5.55, "PBEsol": 6.47, "rev-vdW-DF2": 6.04}}, "agreement_on_the_sign": {"binding per atom, against lone adatoms": "all 3 methods agree"}, "structures_in_r²SCAN+rVV10": {"surface_cell_ang": [[10.87, 0.0], [0.0, 10.87]], "lowest": {"shape": "planar", "distances_between_neighbours_ang": [2.36, 2.41, 2.42], "each_atom's_nearest_in_the_slab_ang": ["H 1.83, H 1.89, O 2.26, Si 2.59", "H 1.91, H 1.93, Si 2.52, Si 2.56, Si 2.60", "H 1.90, H 1.91, O 2.01"], "heights_over_the_clean_slab's_highest_atom_but_H_ang": [0.8, -0.16, 0.8], "slab_bonds_parted": {"H–O": 1, "H–Si": 2}, "largest_move_of_a_slab_atom_but_H_ang": 0.44, "bader_charge_e": 2.39, "atoms'_Hirshfeld_moments_muB": [0.6, 0.4, 0.7], "moment_of_the_cell_muB": 2.0, "highest_filled_and_lowest_empty_level_on_the_mesh_from_the_vacuum_eV": [-4.44, -3.87], "binding_within_the_cluster_lifted_off_and_frozen_eV": 7.64, "binding_of_that_frozen_cluster_to_the_slab_eV": 9.01, "distance_to_its_periodic_image_ang": 8.8, "atoms_from_its_middle_ang": ["W 0.45 1.25 0.32", "W 0.85 -0.93 -0.64", "W -1.30 -0.33 0.32"], "nearest_slab_atoms_ang": ["H 1.66 -0.02 0.86", "H -1.13 1.26 1.36", "H -0.10 -1.70 0.82", "O -3.10 0.26 -0.36", "O -0.24 3.27 -0.44", "Si -1.15 -1.67 -1.99", "Si 1.66 1.10 -1.97", "Si 0.71 -0.74 -3.23", "Si -2.87 0.04 -1.98", "H 0.26 4.07 -0.21", "Si -0.06 2.78 -2.09"]}}, "lone_adatom": {"binding_against_the_free_atom_eV": {"r²SCAN+rVV10": 5.1, "PBEsol": 6.29, "rev-vdW-DF2": 5.48}, "in_r²SCAN+rVV10": {"each_atom's_nearest_in_the_slab_ang": ["Si 2.32, Si 2.35, Si 2.36, Si 2.41"], "heights_over_the_clean_slab's_highest_atom_but_H_ang": [-2.91], "slab_bonds_parted": {"Si–Si": 1}, "largest_move_of_a_slab_atom_but_H_ang": 0.66, "atoms'_Hirshfeld_moments_muB": [0.0], "moment_of_the_cell_muB": 0.0, "highest_filled_and_lowest_empty_level_on_the_mesh_from_the_vacuum_eV": [-4.15, -3.6]}}, "free_atom's_unpaired_electrons": {"r²SCAN+rVV10": 6.0, "PBEsol": 6.0, "rev-vdW-DF2": 6.0, "HSE06+D3(BJ)": 6.0}, "bulk_metal_cohesive_energy_eV": {"r²SCAN+rVV10": 8.35, "PBEsol": 9.14, "rev-vdW-DF2": 8.73}, "clean_slab_in_r²SCAN+rVV10": {"band_edges_from_the_vacuum_on_a_2x2_mesh_through_Gamma_eV": [-4.86, -3.55]}, "other_runs": "Those of the lone adatom, the clean slab and the other references are in this pair's record of two atoms, and each smaller cluster's in its own.", "notes_on_the_results": {"doubts": ["Under the lone adatom, a slab atom over 4.5 Å away moved by 1.5 Å, so its energy may include a change of the surface itself.", "The lone adatom lies 2.9 Å below the slab's highest atom but H, and so in the surface or a hollow of it.", "An atom of the lowest cluster of 2 lies 2.8 Å below the slab's highest atom but H, and so in the surface or a hollow of it.", "In r²SCAN+rVV10 the lone adatom has sunk into the surface, while 3 of the 3 atoms of the cluster that the energies use lie over 1.5 Å higher. So its bindings against lone adatoms include the cost of bringing those up, and don't say how atoms bind when they meet on top of the surface.", "The lowest cluster of 2 lies at another depth than this size's, by over 1.5 Å. So a binding that counts from such a one includes a change of place, and can be large and of either sign.", "On the learned potentials, bonds of the slab parted under 100% of the clusters of four that were let down on it. Such structures are many, so a lower one may well have been missed, for the lone adatom too."]}, "run_times": ["relaxations with a learned potential, and not DFT, 2 runs (87 atoms): 19 to 28 s each on one shared H100.", "search for a cluster's structures on the learned potential PET-MAD-S v1.6.0 (87 atoms): 1,757 s on 8 vCPUs (AMD EPYC).", "search for a cluster's structures on the learned potential PET-OMat-S v1.0.0 (87 atoms): 1,480 s on 8 vCPUs (AMD EPYC).", "r²SCAN+rVV10 points of a first look at a cluster, in the DFT code, 5 runs (87 atoms): 131 to 215 s each on 8 vCPUs (AMD EPYC, AMD EPYC 9755, Intel Xeon).", "r²SCAN+rVV10 points of a first look at a cluster (first steps chosen on PET-OMat-S v1.0.0, corrected to them), in the DFT code, 4 runs (87 atoms): 113 to 341 s each on 8 vCPUs (AMD EPYC, AMD EPYC 9755).", "r²SCAN+rVV10 points of a first look at a cluster (first steps chosen on PET-MAD-S v1.6.0, corrected to them), in the DFT code, 3 runs (87 atoms): 153 to 322 s each on 8 vCPUs (AMD EPYC, AMD EPYC 9755, Intel Xeon).", "r²SCAN+rVV10 points that relax a cluster (first steps chosen on PET-MAD-S v1.6.0, corrected to them), in the DFT code (87 atoms): 355 s on 8 vCPUs (AMD EPYC).", "r²SCAN+rVV10 points that relax a cluster, with the search for lower states (first steps chosen on PET-MAD-S v1.6.0, corrected to them), in the DFT code (87 atoms): 1,496 s on 16 vCPUs (Intel Xeon).", "search for a cluster's structures at the lone adatom's depth, on the learned potential PET-MAD-S v1.6.0, 4 runs (87 atoms): 115 to 182 s each on 16 vCPUs (AMD EPYC, Intel Xeon).", "search for a cluster's structures at the lone adatom's depth, on the learned potential PET-OMat-S v1.0.0, 4 runs (87 atoms): 148 to 207 s each on 16 vCPUs (AMD EPYC, Intel Xeon).", "r²SCAN+rVV10 points of a first look at a cluster (first steps chosen on PET-MAD-S v1.6.0, corrected to them), in the DFT code, 6 runs (87 atoms): 22 to 35 s each on one H100.", "r²SCAN+rVV10 points of a first look at a cluster (first steps chosen on PET-OMat-S v1.0.0, corrected to them), in the DFT code, 5 runs (87 atoms): 20 to 27 s each on one H100.", "PBEsol points that relax a cluster, with the search for lower states (first steps chosen on PET-MAD-S v1.6.0, corrected to them), in the DFT code (87 atoms): 401 s on 16 vCPUs (Intel Xeon).", "rev-vdW-DF2 points that relax a cluster, with the search for lower states (first steps chosen on PET-MAD-S v1.6.0, corrected to them), in the DFT code (87 atoms): 277 s on 16 vCPUs (AMD EPYC).", "r²SCAN+rVV10 single points of a cluster lifted off its slab, with the search for lower states, in the DFT code (3 atoms): 447 s on 8 vCPUs (Intel Xeon).", "r²SCAN+rVV10 points that relax a cluster, with the search for lower states, in the DFT code (87 atoms): 39 s on one H100."]}